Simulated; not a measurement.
{"material": "amorphous Al₅₃Si₃₅Sr₁₂ oxynitride with 15% N", "family": "silicate, aluminate and oxynitride glasses", "design": {"Al": 53, "Mg": 0, "Sr": 12, "La": 0, "Y": 0, "Sc": 0, "Ta": 0, "Ti": 0, "nitrogen": 15}, "nominal_atomic_percent": {"Al": 21.18, "Si": 13.99, "Sr": 4.8, "O": 51.03, "N": 9.01}, "method": "One small cell of this glass, which a learned potential quenched from the melt. r²SCAN in the DFT code relaxed the atoms without spin, in a cell whose volume the potential had set, and HSE06 was run on the result. A gap lies between a cell's highest filled and lowest empty levels at Γ, so tail and defect states count. The formation energy is from the elements' crystals and O₂ and N₂ molecules, with no correction. The quench is many orders of magnitude faster than any real melt's, and the glass has no hydrogen or pores, so a deposited film may be denser or lighter. This composition may crystallise, unmix or lose nitrogen when it is really melted.", "check_against_measurements": "None of these values has been checked against measurements.", "atoms_in_the_cell": {"Al": 17, "N": 7, "O": 41, "Si": 11, "Sr": 4}, "shows_crystalline_order": false, "formation_energy_ev_per_atom": -2.793, "r2scan_gap_ev": 3.584, "hse06_gap_ev": 4.495, "relaxation": {"converged": true, "steps": 6, "energy_change_ev": -0.082, "largest_force_left_ev_per_angstrom": 0.055}, "structure_from_the_learned_potential": {"cubic_cell_side_angstrom": 10.113, "positions_angstrom": {"Al": [[8.333, 0.688, 3.014], [1.296, 4.641, 3.358], [8.359, 4.885, 2.836], [7.713, 6.044, 8.144], [4.431, 5.746, 2.769], [9.822, 7.894, 2.823], [2.088, 6.965, 2.279], [3.335, 6.04, 7.233], [3.286, 0.352, 6.801], [4.817, 8.482, 5.357], [3.241, 3.303, 5.859], [4.543, 1.232, 0.743], [9.967, 6.138, 0.437], [5.826, 2.644, 3.377], [3.168, 5.29, 0.038], [7.477, 7.914, 0.672], [9.724, 1.672, 7.73]], "N": [[1.762, 3.193, 4.689], [3.098, 2.086, 7.182], [4.089, 9.066, 3.767], [9.282, 2.724, 6.217], [1.426, 8.644, 2.768], [8.606, 9.075, 3.545], [6.363, 8.028, 2.195]], "O": [[2.783, 5.64, 3.397], [4.287, 4.71, 6.397], [6.519, 8.291, 4.997], [4.45, 4.902, 1.224], [9.615, 6.348, 8.682], [1.66, 5.528, 7.062], [1.664, 6.15, 0.629], [0.401, 7.738, 6.538], [4.504, 9.625, 1.022], [5.388, 5.809, 4.259], [9.217, 7.668, 1.064], [8.435, 0.989, 1.231], [6.868, 3.902, 2.732], [3.116, 1.431, 9.893], [9.761, 1.515, 3.701], [8.886, 4.917, 1.123], [2.0, 3.356, 2.202], [0.482, 6.23, 2.859], [3.773, 6.329, 8.883], [6.881, 4.084, 5.643], [2.438, 0.978, 3.161], [7.794, 4.249, 8.106], [3.858, 7.278, 1.881], [0.866, 2.099, 8.847], [2.035, 9.738, 5.394], [9.65, 4.083, 3.818], [2.244, 9.394, 7.801], [9.949, 0.116, 6.9], [6.994, 6.687, 9.597], [6.873, 1.316, 3.796], [4.264, 2.892, 4.4], [7.177, 9.335, 9.762], [9.109, 5.511, 6.395], [4.464, 2.202, 2.216], [3.928, 7.382, 6.337], [4.899, 9.854, 6.553], [6.118, 1.645, 0.051], [8.099, 6.496, 3.546], [8.252, 1.347, 8.643], [6.422, 6.284, 6.907], [2.767, 3.915, 9.205]], "Si": [[2.492, 2.422, 8.734], [0.049, 2.744, 4.698], [7.518, 0.797, 9.98], [8.272, 4.052, 6.551], [5.747, 5.317, 5.763], [2.448, 9.547, 3.725], [2.98, 2.527, 3.261], [1.055, 9.205, 6.701], [4.766, 8.612, 2.257], [7.328, 7.947, 3.622], [0.247, 6.246, 7.182]], "Sr": [[0.884, 1.255, 1.194], [6.592, 4.159, 0.271], [4.943, 8.344, 8.729], [7.453, 0.274, 5.986]]}}, "structure_relaxed_by_dft": {"cubic_cell_side_angstrom": 10.113, "positions_angstrom": {"Al": [[8.345, 0.666, 3.03], [1.292, 4.646, 3.351], [8.341, 4.875, 2.827], [7.706, 6.041, 8.164], [4.421, 5.74, 2.776], [9.813, 7.893, 2.845], [2.085, 6.969, 2.286], [3.329, 6.038, 7.232], [3.309, 0.368, 6.794], [4.787, 8.481, 5.356], [3.231, 3.317, 5.839], [4.549, 1.217, 0.735], [9.962, 6.146, 0.475], [5.83, 2.616, 3.35], [3.166, 5.291, 0.043], [7.468, 7.911, 0.669], [9.73, 1.681, 7.731]], "N": [[1.757, 3.205, 4.679], [3.098, 2.101, 7.161], [4.094, 9.082, 3.758], [9.3, 2.752, 6.224], [1.421, 8.644, 2.775], [8.597, 9.055, 3.6], [6.37, 8.052, 2.198]], "O": [[2.77, 5.653, 3.398], [4.289, 4.713, 6.395], [6.491, 8.26, 4.999], [4.453, 4.906, 1.23], [9.593, 6.345, 8.695], [1.646, 5.526, 7.082], [1.666, 6.156, 0.633], [0.425, 7.761, 6.581], [4.499, 9.613, 0.999], [5.383, 5.805, 4.266], [9.203, 7.682, 1.08], [8.456, 0.937, 1.243], [6.859, 3.879, 2.7], [3.14, 1.42, 9.858], [9.761, 1.51, 3.723], [8.866, 4.921, 1.116], [2.015, 3.37, 2.184], [0.471, 6.229, 2.831], [3.785, 6.317, 8.879], [6.907, 4.108, 5.637], [2.422, 0.989, 3.169], [7.8, 4.251, 8.11], [3.857, 7.273, 1.881], [0.882, 2.088, 8.848], [2.068, 9.741, 5.399], [9.648, 4.08, 3.801], [2.259, 9.437, 7.804], [9.972, 0.144, 6.873], [6.973, 6.68, 9.603], [6.872, 1.291, 3.796], [4.256, 2.894, 4.378], [7.173, 9.328, 9.751], [9.102, 5.547, 6.403], [4.453, 2.19, 2.2], [3.883, 7.402, 6.348], [4.912, 9.848, 6.555], [6.139, 1.63, 0.069], [8.088, 6.486, 3.529], [8.286, 1.336, 8.671], [6.421, 6.284, 6.919], [2.763, 3.915, 9.2]], "Si": [[2.504, 2.424, 8.719], [0.051, 2.755, 4.688], [7.533, 0.778, 9.995], [8.285, 4.073, 6.556], [5.758, 5.326, 5.765], [2.452, 9.553, 3.721], [2.983, 2.53, 3.242], [1.082, 9.229, 6.709], [4.762, 8.609, 2.246], [7.316, 7.926, 3.63], [0.245, 6.262, 7.205]], "Sr": [[0.899, 1.269, 1.175], [6.568, 4.155, 0.262], [4.899, 8.334, 8.752], [7.47, 0.203, 5.948]]}}, "run_times": ["a learned potential's quench at 7 K/ps in LAMMPS, 4 melts to a run, 4 runs (398 to 403 atoms): 3,564 to 5,269 s each on 4 vCPUs (AMD EPYC).", "a learned potential's quench of 6 small cells in LAMMPS (80 atoms): 328 s on 4 vCPUs (AMD EPYC).", "r²SCAN relaxation, 6 runs (80 to 83 atoms): 23 to 142 s each on 16 vCPUs (AMD EPYC, Intel Xeon).", "r²SCAN single point, 6 runs (80 to 83 atoms): 6 to 9 s each on 16 vCPUs (AMD EPYC, Intel Xeon).", "HSE06 single point, 6 runs (80 to 83 atoms): 17 to 43 s each on 16 vCPUs (AMD EPYC, Intel Xeon)."]}